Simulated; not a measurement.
{"series": "Defects on a site of Si in SiGe ordered as zinc blende, at the charge -1", "what_changes": "the guest", "about": "These values are gathered from the members' own records, and the series may have further members that aren't given here. A pair of members is compared in the methods that have both. The methods disagree on it if two put it in opposite orders, each by more than any stated margin, and it's otherwise too close to tell if one is within that margin. Signs are counted likewise. A percentage is null where the mean size is within the margin. Agreement between methods doesn't show that they're right.", "quantities": [{"quantity": "the relaxation volume with the Fermi level tied to the valence band's edge, in Å³", "methods_and_checks": ["Plane-wave PAW DFT, from supercells' stresses, with each method on its own lattice. Against measurements, and as a share of their mean size, HSE06 missed the volumes of 12 dopants in Si, Ge, GaAs and diamond by 20% on average, the pressure shifts of 16 levels in Si, Ge, GaAs and InP by 19%, and the traceless dipoles of 6 defects in Si and diamond by 26%, with every clear sign right. Most of those levels' shifts are largely the band's own. No other host was checked, and so no oxide or nitride."], "members": [{"member": "Ag on a site of Si", "HSE06": 7.4, "DD-r²SCAN": 7.0, "r²SCAN": 6.8}, {"member": "Au on a site of Si", "HSE06": 5.1, "DD-r²SCAN": 5.0, "r²SCAN": 5.1}, {"member": "B on a site of Si", "note": "The search met a lower arrangement of the same atoms, as another defect or with the host rebuilt, so this one is only metastable.", "HSE06": -17.6, "DD-r²SCAN": -17.1, "r²SCAN": -17.3}, {"member": "Cd on a site of Si", "HSE06": 11.7, "DD-r²SCAN": 11.3, "r²SCAN": 11.2}, {"member": "Co on a site of Si", "HSE06": 0.9, "DD-r²SCAN": -1.4, "r²SCAN": -2.9}, {"member": "Cr on a site of Si", "HSE06": 5.6, "DD-r²SCAN": 5.1, "r²SCAN": 4.5}, {"member": "Cu on a site of Si", "HSE06": -1.8, "DD-r²SCAN": -2.3, "r²SCAN": -2.4}, {"member": "Fe on a site of Si", "HSE06": 4.0, "DD-r²SCAN": 3.3, "r²SCAN": 2.8}, {"member": "Ga on a site of Si", "HSE06": 3.6, "DD-r²SCAN": 3.1, "r²SCAN": 3.0}, {"member": "Hg on a site of Si", "HSE06": 11.1, "DD-r²SCAN": 10.8, "r²SCAN": 10.8}, {"member": "Ir on a site of Si", "note": "The search met a lower arrangement of the same atoms, as another defect or with the host rebuilt, so this one is only metastable.", "HSE06": -1.2, "DD-r²SCAN": -0.6, "r²SCAN": -0.5}, {"member": "Mn on a site of Si", "HSE06": 7.5, "DD-r²SCAN": 5.9, "r²SCAN": 5.0}, {"member": "N on a site of Si", "note": "The search met a lower arrangement of the same atoms, as another defect or with the host rebuilt, so this one is only metastable.", "HSE06": -17.9, "DD-r²SCAN": -17.1, "r²SCAN": -17.0}, {"member": "Nb on a site of Si", "HSE06": 11.6, "DD-r²SCAN": 11.5, "r²SCAN": 11.2}, {"member": "Ni on a site of Si", "note": "The search's lowest state in HSE06 had three unpaired electrons. A distorted one with a single unpaired electron was chosen by hand instead, as the likelier real state, so it needn't be HSE06's lowest.", "HSE06": -3.8, "DD-r²SCAN": -4.7, "r²SCAN": -5.1}, {"member": "Pd on a site of Si", "note": "The search's lowest state in HSE06 had three unpaired electrons. A distorted one with a single unpaired electron was chosen by hand instead, as the likelier real state, so it needn't be HSE06's lowest.", "HSE06": 0.8, "DD-r²SCAN": 1.0, "r²SCAN": 1.2}, {"member": "Pt on a site of Si", "note": "The search's lowest state in HSE06 had three unpaired electrons. A distorted one with a single unpaired electron was chosen by hand instead, as the likelier real state, so it needn't be HSE06's lowest.", "HSE06": 1.2, "DD-r²SCAN": 1.4, "r²SCAN": 1.5}, {"member": "Re on a site of Si", "HSE06": 2.9, "DD-r²SCAN": 2.9, "r²SCAN": 2.6}, {"member": "Rh on a site of Si", "note": "The search met a lower arrangement of the same atoms, as another defect or with the host rebuilt, so this one is only metastable.", "HSE06": -2.7, "DD-r²SCAN": -2.1, "r²SCAN": -1.8}, {"member": "Ru on a site of Si", "note": "The search met a lower arrangement of the same atoms, as another defect or with the host rebuilt, so this one is only metastable.", "HSE06": -0.3, "DD-r²SCAN": 0.0, "r²SCAN": -0.1}, {"member": "Ta on a site of Si", "HSE06": 11.4, "DD-r²SCAN": 11.2, "r²SCAN": 10.8}, {"member": "Tc on a site of Si", "HSE06": 1.9, "DD-r²SCAN": 2.0, "r²SCAN": 1.7}, {"member": "W on a site of Si", "note": "The search met a lower arrangement of the same atoms, as another defect or with the host rebuilt, so this one is only metastable.", "HSE06": 6.7, "DD-r²SCAN": 6.6, "r²SCAN": 6.2}, {"member": "Y on a site of Si", "HSE06": 12.7, "DD-r²SCAN": 13.6, "r²SCAN": 13.3}, {"member": "Zn on a site of Si", "HSE06": 3.8, "DD-r²SCAN": 2.8, "r²SCAN": 2.5}, {"member": "a vacancy of Si", "note": "The search's lowest state in HSE06 had three unpaired electrons. A distorted one with a single unpaired electron was chosen by hand instead, as the likelier real state, so it needn't be HSE06's lowest.", "HSE06": -12.0, "DD-r²SCAN": -11.2, "r²SCAN": -11.7}, {"member": "vanadium on a site of Si", "HSE06": 7.3, "DD-r²SCAN": 6.7, "r²SCAN": 6.2}], "agreement": {"margin": 0.7, "all methods": {"on_each_member's_sign": {"agree": 24, "disagree": 1, "too_close_to_tell": 2}, "on_each_pair's_order": {"agree": 317, "disagree": 4, "too_close_to_tell": 30}}, "DD-r²SCAN against HSE06": {"on_each_member's_sign": {"agree": 24, "disagree": 1, "too_close_to_tell": 2}, "on_each_pair's_order": {"agree": 321, "disagree": 2, "too_close_to_tell": 28}, "mean_difference": -0.193, "mean_absolute_difference_as_percent_of_the_mean_size": 8.7, "mean_absolute_difference_in_changes_between_members_as_percent_of_their_mean_size": 9.3}, "r²SCAN against HSE06": {"on_each_member's_sign": {"agree": 24, "disagree": 1, "too_close_to_tell": 2}, "on_each_pair's_order": {"agree": 317, "disagree": 4, "too_close_to_tell": 30}, "mean_difference": -0.456, "mean_absolute_difference_as_percent_of_the_mean_size": 12.3, "mean_absolute_difference_in_changes_between_members_as_percent_of_their_mean_size": 12.5}}}]}